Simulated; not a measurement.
{"formula": "La2ScSbO7", "space_group": "Imma", "property": "lattice thermal conductivity", "of": {"temperature_K": 300}, "method": {"name": "the phonons' Boltzmann equation with three-phonon, four-phonon and isotope scattering, and wave-like tunnelling between branches, on forces from r²SCAN", "program": "The DFT code, phono3py 4.13 and FourPhonon 1.3, with our own scripts for the force constants", "known_error": "In our test of r²SCAN near 300 K on 44 crystals that are bonded in three dimensions, it lay typically 13% above single crystals' measured values and 50% above polycrystals', and one in ten was off by a factor of 2."}, "notes": ["The crystal is taken as perfectly ordered, and any mixing of its elements on one kind of site, as in a solid solution, would usually lower the conductivity, and greatly if their masses differ widely.", "The conductivity is a mean over directions, for the perfect lattice as it is at 0 K, whether or not that survives to this temperature.", "The force constants were fitted to the forces in 64 randomly displaced supercells, with Born charges found by perturbation theory with r²SCAN.", "The strongest bonds set the cubic forces' share, which says little of a loosely held atom.", "The carriers' medians are weighted by the heat that each mode carries, and that of the free path needn't be the product of the other two. These medians follow whichever modes still carry the heat, so more scattering can raise them.", "Branches are counted from the lowest at each wavevector.", "The phonons' mesh has 250 wavevectors, and a listed mode's share of the heat is that of all its equivalent wavevectors together. The modes nearest Γ also stand for the longer waves that the mesh misses, so their shares, and those of the lowest frequencies, depend on the mesh.", "Tunnelling between branches is in the conductivity, and is left out of the shares of the heat and of the medians.", "An element's sites are numbered in the order in which the structure lists them.", "Wavevectors q are in the reciprocal axes of the conventional cell.", "The values leave out spin–orbit coupling.", "The remaining notes are on the crystal's structure and ground state.", "The gap in r²SCAN is typically 20 to 30% too narrow, by our tests."], "values": {"conductivity_W_per_m_K": 3.7, "conductivity_by_axis_W_per_m_K": {"a": 3.4, "b": 4.3, "c": 3.3}, "isotopically_pure_conductivity_W_per_m_K": 3.7, "conductivity_in_100_nm_grains_W_per_m_K": 2.6, "conductivity_by_axis_within_one_100_nm_grain_W_per_m_K": {"a": 2.4, "b": 2.9, "c": 2.4}, "frequency_below_which_heat_is_carried_in_100_nm_grains_cm-1": {"50%": 79, "90%": 284}, "percent_of_heat_by_the_lowest_three_branches_in_100_nm_grains": 41, "lattice_thermal_diffusivity_mm2_per_s": 1.5, "isochoric_heat_capacity_MJ_per_m3_K": 2.37, "heat_carriers": {"median_free_path_nm": 36, "median_speed_km_per_s": 3.2, "median_lifetime_ps": 8.1, "percent_of_heat_capacity_that_carries_half_the_heat": 0.43}, "frequency_below_which_heat_is_carried_cm-1": {"50%": 60, "90%": 214}, "percent_of_heat_by_frequency_cm-1": {"0 to 50": 40, "50 to 100": 34, "100 to 150": 10, "150 to 200": 5, "200 to 250": 2, "250 to 300": 2, "300 to 350": 2, "over 350": 5}, "percent_of_heat_by_branch": {"1": 28, "2": 19, "3": 7, "4": 3, "5": 1, "6": 16, "7 to 66": 26}, "modes_that_carry_the_most_heat": [{"branch": 1, "at": "q = (0, 1/5, 0)", "equivalent_wavevectors": 2, "frequency_cm-1": 31, "speed_km_per_s": 3.3, "lifetime_ps": 91, "percent_of_heat": 7.2}, {"branch": 1, "at": "q = (1/5, 0, 0)", "equivalent_wavevectors": 2, "frequency_cm-1": 31, "speed_km_per_s": 3.3, "lifetime_ps": 66, "percent_of_heat": 5.2}, {"branch": 2, "at": "q = (0, 1/5, 1/5)", "equivalent_wavevectors": 4, "frequency_cm-1": 38, "speed_km_per_s": 3.2, "lifetime_ps": 32, "percent_of_heat": 3.7}, {"branch": 1, "at": "q = (0, 1/5, 1/5)", "equivalent_wavevectors": 4, "frequency_cm-1": 38, "speed_km_per_s": 3.2, "lifetime_ps": 31, "percent_of_heat": 3.5}, {"branch": 6, "at": "q = (1/5, 1/5, 1/5)", "equivalent_wavevectors": 8, "frequency_cm-1": 89, "speed_km_per_s": 5.4, "lifetime_ps": 5.9, "percent_of_heat": 3.3}, {"branch": 6, "at": "q = (0, 1/5, 1/5)", "equivalent_wavevectors": 4, "frequency_cm-1": 73, "speed_km_per_s": 6.3, "lifetime_ps": 7.2, "percent_of_heat": 3.2}, {"branch": 3, "at": "q = (0, 0, 1/5)", "equivalent_wavevectors": 2, "frequency_cm-1": 41, "speed_km_per_s": 6.4, "lifetime_ps": 18, "percent_of_heat": 3.2}, {"branch": 6, "at": "q = (1/5, 1/5, 0)", "equivalent_wavevectors": 4, "frequency_cm-1": 80, "speed_km_per_s": 5.7, "lifetime_ps": 8.1, "percent_of_heat": 3.0}], "heat_capacity_weighted_anharmonic_linewidth_percent_of_frequency": 2.8, "cubic_forces_at_classical_thermal_displacements_percent_of_harmonic": 14, "four_phonon_percent_of_heat_carrying_phonons_scattering": 13, "tunnelling_percent_of_conductivity": 13}, "structure": {"cell": {"a": 7.535, "b": 7.59, "c": 10.664}, "sites": [["La", "4a", 0, 0, 0], ["La", "4c", 0.25, 0.25, 0.25], ["Sc", "4d", 0.25, 0.25, 0.75], ["Sb", "4b", 0, 0, 0.5], ["O", "4e", 0, 0.25, 0.1277], ["O", "4e", 0, 0.25, 0.4323], ["O", "4e", 0, 0.25, 0.8407], ["O", "16j", 0.1926, 0.0371, 0.6239]], "relaxed_in": "r²SCAN", "starting_structure": "a guess, made by putting other elements into another crystal's structure, and relaxing or resizing it with learned potentials"}, "ground_state": {"method": "r²SCAN", "program": "dft", "energy_above_hull_meV_per_atom": 0, "magnetic_order": "none"}, "notes_on_the_results": {"notes": ["The conductivity would be 18% higher without four-phonon scattering, and unchanged in the relaxation-time approximation.", "Our own correction for the longest sound waves, which phono3py's mesh samples poorly, gives 18% of the conductivity.", "The grains' walls are taken to scatter every phonon. The conductivity in grains includes 0.49 W/(m K) of tunnelling, which was calculated again with the walls' scattering added to the modes' widths. The values by axis within one grain include tunnelling.", "Tunnelling isn't calculated again for the mean values without four-phonon scattering and with one isotope of each element, but is held at 0.49 W/(m K).", "By the fitted force constants, the lowest optical mode at Γ is 55 cm⁻¹, with 98% of its kinetic energy on La (80% on La1 and 18% on La2); and the lowest mode of the waves that double the cell, at q = (1/2, 0, 1/2), is 57 cm⁻¹, with 99% of its kinetic energy on La (92% on La1). A mode can be low because its atoms are heavy, so these shares needn't show which atom is held most loosely.", "A separate calculation of its harmonic spectrum, by frozen waves, found no imaginary mode at its own wavevectors."]}, "run_times": {"this_property": ["Drawing of randomly displaced supercells: 2 s on 4 vCPUs (AMD EPYC).", "r²SCAN single point, 42 runs: from 8 s (110 atoms, 2 k-points) to 34 s (110 atoms, 2×2×2 k-mesh) on 16 vCPUs (AMD EPYC), summing to 10 min.", "r²SCAN single point, 26 runs: from 19 s (88 atoms, 2 k-points) to 31 s (66 atoms, 4 k-points) on 4 vCPUs (AMD EPYC), summing to 11 min.", "r²SCAN DFPT permittivity and Born charges with their ground state (22 atoms, 3×3×3 k-mesh, further k-points of its own for the field's response): 16 s on 16 vCPUs (AMD EPYC).", "phono3py and FourPhonon, phonon Boltzmann transport with three-phonon scattering and randomly sampled four-phonon processes, after a fit of force constants to given forces (22 atoms, 250 three-phonon q-points): 6.7 min on 16 vCPUs (AMD EPYC).", "Together these used 5.3 vCPU-hours."]}}